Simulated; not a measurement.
{"formula": "Sr3ScP3", "space_group": "Pnma", "property": "band gap", "method": {"name": "HSE06, without phonons or spin–orbit coupling, but for the values that name the coupling", "program": "dft", "known_error": "In our tests on 150 semiconductors to which it gave 1 to 4 eV, HSE06 missed the measured gap by 0.3 eV on average, and was up to about 1 eV too narrow in ionic ones."}, "notes": ["HSE06's band edges were sought on its k-mesh, at points where the ground state's bands lie at or near their edges, and where its own levels pointed to a narrower gap. So a place that symmetry doesn't fix is usually taken from those bands, and is only rough.", "Coordinates of k are in the reciprocal axes of the conventional cell."], "structure": {"cell": {"a": 12.593, "b": 4.377, "c": 14.047}, "sites": [["Sr", "4c", 0.0743, 0.25, 0.0989], ["Sr", "4c", 0.2697, 0.25, 0.2921], ["Sr", "4c", 0.351, 0.25, 0], ["Sc", "4c", 0.049, 0.25, 0.7036], ["P", "4c", 0.0408, 0.25, 0.3552], ["P", "4c", 0.0969, 0.25, 0.8814], ["P", "4c", 0.2368, 0.25, 0.6314]], "relaxed_in": "r²SCAN+rVV10", "starting_structure": "a guess, made by putting other elements into another crystal's structure, and relaxing or resizing it with learned potentials"}, "values": {"band_gap_eV": 1.95, "gap_type": "indirect", "valence_top_at": "near k = (0.06, 0.02, 0.25)", "conduction_bottom_at": "zone-boundary point k = (0, 0.5, 0.5)", "least_direct_gap_eV": 2.1, "least_direct_gap_at": "near k = (0, 0, 0.12)", "band_gap_with_spin_orbit_eV": 1.95}, "ground_state": {"method": "r²SCAN+rVV10", "program": "dft", "energy_above_hull_meV_per_atom": 0, "band_gap_eV": 1.55, "magnetic_order": "none"}, "notes_on_the_results": {"notes": ["Spin–orbit coupling doesn't change the gap in r²SCAN on this structure, and so is taken not to change HSE06's."]}, "run_times": {"this_property": ["HSE06 single point with band energies (28 atoms, 12 k-points, bands at 7 k-points): 47 s on 32 vCPUs (AMD EPYC).", "r²SCAN single point (28 atoms, 12 k-points): 23 s on 4 vCPUs (AMD EPYC).", "r²SCAN single point (28 atoms, 48 k-points): 22 s on 16 vCPUs (AMD EPYC).", "r²SCAN single point with band energies, 2 runs (28 atoms, 12 k-points): 18 s (bands at 30 k-points) and 19 s (bands at 46 k-points) on 16 vCPUs (AMD EPYC).", "r²SCAN single point with band energies (28 atoms, 12 k-points, bands at 7 k-points): 43 s on 4 vCPUs (AMD EPYC).", "r²SCAN+SOC single point with band energies (28 atoms, 12 k-points, with a search for the band edges over many further k-points): 75 s on 16 vCPUs (AMD EPYC).", "Together these used 65 vCPU-minutes.", "Of these, the runs added for a study of the band edges with spin–orbit coupling (methods run: r²SCAN, r²SCAN+SOC) used 40 vCPU-minutes.", "A calculation may also rest on runs that weren't added for it."]}}